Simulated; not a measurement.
{"material": "Fd-3m Y₂Ti₂O₇(100) on Pbcn BiVO₄(010)", "family": "junctions of semiconductors and insulators", "design": {"substrate": "BiVO4 Pbcn", "film": "Y2Ti2O7", "fit": 1}, "method": "One abrupt interface between two stoichiometric slabs in vacuum, at 0 K, with the film strained to the substrate. Indices are on the axes of each space group's standard setting. Each crystal was relaxed beforehand in r²SCAN+rVV10 in VASP. The learned potential PET-MAD ranked its faces and endings, and with D3 chose the arrangement, and but for magnetic metals and some other magnets set the film's thinning and inner displacements and each slab's far face, which DFT holds as they are. r²SCAN+rVV10 in our DFT code (PAW, 480 eV, dipole correction) relaxed up to 6 Å on each side of the interface, and the same atoms of each slab alone, for up to three pairs of endings. The values are those of the pair with the highest work of separation less the cost of its two cuts, which is the potential's less what the bare slabs gain in DFT. Band edges are those of the unstrained bulk crystals in HSE06, plus any spin–orbit shift from r²SCAN in VASP, lined up by the atoms' potentials in each slab's middle, and followed to the interface along any field there.", "check_against_measurements": {"summary": "The valence offsets were compared with published measurements on 103 pairs, whatever face was measured, and the conduction offsets on 40, many of them derived from measured gaps. They were 0.91 and 0.93 eV off (root mean square). Half of the valence offsets were within 0.38 eV, but 19 missed by over 1 eV, and the worst by 3.9 eV. Sorted afterwards, those with a face that is said to be made neutral by a partly filled plane, or with a warning of a field, did no better than predicting no change, and those with a gap of over 6 eV were about 1.2 eV off. The work and the dipole are unchecked. About a fifth of the library was added after this comparison: most of its magnets, ordered alloys and semimetals, every crystal of over 24 atoms, and those with Pr, Nd or a noble gas.", "properties": {"valence offset": {"bar": "missed, with a mean error in a change of 0.92 eV, against a bar of 0.35 and 1.76 for predicting no change", "least_change_taken_as_resolved": "0.95 eV"}, "conduction offset": {"bar": "missed, with a mean error in a change of 0.70 eV, against a bar of 0.35 and 1.42 for predicting no change", "least_change_taken_as_resolved": "0.95 eV"}}}, "warnings": ["Nothing tests how far the two crystals would react in time, or whether this interface could be grown. Other faces, endings or oxygen contents can give very different values."], "caution": "Some of these results are doubtful; see the notes after them.", "substrate": {"formula": "BiVO4", "space_group": "Pbcn", "lattice_lengths_A": [5.014, 11.925, 5.257], "face": "(010)", "cells_in_the_ending": 1, "outer_planes_before_relaxing": "O₂, BiV at 1.0 Å, O₂ at 1.9 Å, O₂ at 2.7 Å", "on_the_relaxed_bare_face": "each element's outermost atom lies at a depth of 0.0 Å for O, 0.9 Å for V and 1.0 Å for Bi", "hse06_gap_eV": 3.55, "r2scan_rvv10_gap_without_spin_orbit_coupling_eV": 2.7, "spin_orbit_coupling_included": true, "bare_ionisation_energy_eV": 8.15, "bare_electron_affinity_eV": 4.6}, "film": {"formula": "Y2Ti2O7", "space_group": "Fd-3m", "lattice_lengths_A": [10.079, 10.079, 10.079], "face": "(100)", "cells_in_the_ending": 1, "outer_planes_before_relaxing": "O, YTi at 1.3 Å, O at 2.1 Å, O₄ at 2.5 Å (the cut goes through a plane of O₅, and leaves it partly filled, with O)", "on_the_relaxed_bare_face": "each element's outermost atom lies at a depth of 0.0 Å for O, 1.2 Å for Y and 1.2 Å for Ti", "note": "The lattice lengths are the unstrained crystal's, and the bare levels the strained film's.", "hse06_gap_eV": 4.5, "r2scan_rvv10_gap_without_spin_orbit_coupling_eV": 3.29, "spin_orbit_coupling_included": true, "bare_ionisation_energy_eV": 7.18, "bare_electron_affinity_eV": 2.68}, "fit": "1 cell of Y₂Ti₂O₇(100) on 2 of BiVO₄(010), with [01-1] along [10-1], in 52.7 Å² and 184 atoms; the film is strained by +4.3% and −0.5% in the plane and −1.1% along its normal", "values": {"valence_offset_eV": 0.52, "conduction_offset_eV": 1.47, "work_of_separation_J_per_m2": 1.01, "shortest_distance_across_A": 2.12, "interface_dipole_eV": -0.45, "alignment": "staggered (type II), with the lower conduction edge in BiVO₄ and the higher valence edge in Y₂Ti₂O₇"}, "standard_errors": {}, "definitions": {"valence_offset_eV": "The film's valence edge less the substrate's.", "conduction_offset_eV": "The film's conduction edge less the substrate's.", "work_of_separation_J_per_m2": "The energy to part the interface into two relaxed slabs, with the film still strained.", "shortest_distance_across_A": "The shortest distance between an atom of the substrate and one of the film.", "interface_dipole_eV": "How far joining raises the film's levels against the substrate's, from where a common vacuum level puts them."}, "search": ["the learned potential PET-MAD, with D3's dispersion, relaxed 32 placings of 2 pairs of endings, and has a work of separation of 1.07 J/m² for this one", "BiVO₄ ends, before relaxing and in one cell of its face, in O₂, BiV at 1.0 Å, O₂ at 1.9 Å, O₂ at 2.7 Å", "Y₂Ti₂O₇ ends, before relaxing and in one cell of its face, in O, YTi at 1.3 Å, O at 2.1 Å, O₄ at 2.5 Å (the cut goes through a plane of O₅, and leaves it partly filled, with O)"], "other_endings": ["in the same DFT with Y₂Ti₂O₇ ending in O₂, YTi at 1.3 Å, O at 2.1 Å, O₃ at 2.5 Å (the cut goes through a plane of O₅, and leaves it partly filled, with O₂), which ranks 0.09 J/m² behind: valence offset −1.28 eV, conduction offset −0.33 eV, dipole −0.58 eV and work of separation 1.12 J/m², with a bare ionisation energy of 8.86 eV for Y₂Ti₂O₇ and O–Bi nearest across (its joined cell's furthest atom, of O, moved 1.15 Å; less sure, for a rearranged bare slab)"], "bonding": "shortest distance across 2.12 Å (O–Bi, the film's atom first); contacts within 1.17 times their covalent radii and 0.7 Å of both atoms' shortest: O–Bi 1.9 per nm² at 2.12 Å, Ti–O 1.9 per nm² at 2.26 Å, Y–O 3.8 per nm² at 2.43–2.50 Å", "structure": {"cell_A": [[5.014, 5.257, 0.0], [-5.014, 5.257, 0.0], [0.0, 0.0, 60.48]], "symbols": "O O Bi V O O O O V Bi O O O O Bi V O O O O V Bi O O O O Bi V O O O O V Bi O O O O Bi V O O O O V Bi O O O O Bi V O O O O V Bi O O O O Bi V O O O O V Bi O O O O Bi V O O O O V Bi O O O O Bi V O O O O V Bi O O O Y Ti O O O O O O Y Y Ti Ti O O O O O O O Y Y Ti Ti O O O O O O O Y Y Ti Ti O O O O O O O Y Y Ti Ti O O O O O O O Y Y Ti Ti O O O O O O O Y Y Ti Ti O O O O O O O Y Y Ti Ti O O O O O O Y Ti O", "substrate_atoms": 96, "positions_from_the_learned_potential_A": [[-1.75, 5.45, 7.67], [1.74, 2.43, 7.67], [0.0, 3.94, 8.64], [-2.51, 6.57, 8.62], [-1.23, 7.46, 9.54], [-3.78, 5.67, 9.54], [1.2, 3.08, 10.39], [3.82, 4.8, 10.38], [2.51, 3.94, 11.22], [-0.0, 1.32, 11.33], [1.79, 5.05, 12.26], [-1.79, 8.1, 12.26], [0.74, 2.41, 13.61], [-0.74, 5.47, 13.61], [2.51, 3.94, 14.51], [-0.0, 1.31, 14.66], [-3.74, 5.69, 15.52], [-1.28, 7.45, 15.52], [3.74, 4.82, 16.33], [1.28, 3.07, 16.33], [-0.0, 3.94, 17.18], [-2.51, 6.57, 17.33], [-0.74, 8.1, 18.23], [0.74, 5.04, 18.23], [-1.77, 5.47, 19.58], [1.77, 2.41, 19.58], [-0.0, 3.94, 20.47], [-2.51, 6.57, 20.62], [-1.23, 7.45, 21.48], [-3.79, 5.69, 21.48], [1.23, 3.07, 22.29], [3.79, 4.82, 22.29], [2.51, 3.94, 23.14], [-0.0, 1.31, 23.3], [1.77, 5.04, 24.19], [-1.77, 8.1, 24.19], [0.73, 2.45, 25.54], [-0.74, 5.47, 25.52], [2.5, 3.95, 26.42], [0.0, 1.36, 26.6], [-3.7, 5.76, 27.44], [-1.35, 7.35, 27.4], [3.72, 4.84, 28.29], [1.23, 3.02, 28.23], [-0.06, 3.69, 29.22], [-2.46, 6.52, 29.16], [-0.68, 8.0, 30.12], [0.76, 4.57, 30.36], [3.27, 5.45, 7.67], [1.74, 7.69, 7.67], [0.0, 9.2, 8.64], [2.51, 6.57, 8.62], [-1.23, 2.21, 9.54], [1.23, 5.67, 9.54], [1.2, 8.34, 10.39], [-1.2, 4.8, 10.38], [-2.51, 3.94, 11.22], [-0.0, 6.57, 11.33], [-3.22, 5.05, 12.26], [-1.79, 2.84, 12.26], [0.74, 7.67, 13.61], [4.28, 5.47, 13.61], [-2.51, 3.94, 14.51], [-0.0, 6.57, 14.66], [1.28, 5.69, 15.52], [-1.28, 2.19, 15.52], [-1.28, 4.82, 16.33], [1.28, 8.32, 16.33], [-0.0, 9.2, 17.18], [2.51, 6.57, 17.33], [-0.74, 2.84, 18.23], [-4.28, 5.04, 18.23], [3.24, 5.47, 19.58], [1.77, 7.67, 19.58], [-0.0, 9.2, 20.47], [2.51, 6.57, 20.62], [-1.23, 2.19, 21.48], [1.23, 5.69, 21.48], [1.23, 8.32, 22.29], [-1.23, 4.82, 22.29], [-2.51, 3.94, 23.14], [-0.0, 6.57, 23.3], [-3.24, 5.04, 24.19], [-1.77, 2.84, 24.19], [0.75, 7.68, 25.54], [4.3, 5.5, 25.58], [-2.6, 3.89, 26.45], [-0.01, 6.55, 26.55], [1.21, 5.64, 27.39], [-1.32, 2.21, 27.42], [-1.31, 4.71, 28.49], [1.12, 8.46, 28.2], [-0.02, 9.24, 29.26], [2.47, 6.43, 29.27], [-0.7, 2.37, 30.12], [-4.16, 5.09, 30.26], [-1.13, 5.87, 52.81], [-2.25, 4.38, 51.57], [-0.33, 6.85, 51.56], [-1.17, 8.33, 50.97], [-3.81, 5.45, 50.67], [1.49, 7.27, 51.11], [1.04, 3.8, 50.57], [-1.07, 5.78, 50.28], [-1.52, 3.13, 49.94], [-2.93, 7.33, 49.75], [-0.2, 9.71, 49.32], [2.23, 7.13, 49.35], [-0.04, 4.32, 49.27], [1.08, 5.68, 48.46], [-1.57, 8.27, 48.18], [3.6, 6.15, 48.45], [-1.43, 4.98, 47.93], [0.6, 2.95, 48.12], [1.3, 8.3, 48.3], [-4.1, 5.57, 47.56], [2.18, 4.15, 46.8], [-0.37, 6.83, 46.97], [-2.74, 4.31, 46.86], [-0.28, 1.58, 46.89], [-1.6, 2.93, 46.1], [0.9, 5.56, 45.64], [0.9, 2.45, 45.64], [0.91, 8.67, 45.64], [3.87, 5.56, 45.65], [-2.06, 5.56, 45.65], [-1.61, 8.19, 45.19], [2.15, 6.88, 44.4], [-0.35, 4.25, 44.4], [-2.86, 6.88, 44.4], [-0.35, 9.5, 44.4], [-4.11, 5.56, 43.61], [-1.6, 2.93, 43.15], [-1.6, 6.04, 43.16], [3.41, 5.08, 43.15], [0.44, 8.19, 43.15], [1.36, 2.93, 43.15], [0.9, 5.56, 42.7], [-2.86, 4.25, 41.91], [-0.35, 1.62, 41.91], [2.16, 4.25, 41.91], [-0.35, 6.87, 41.91], [-1.6, 8.19, 41.12], [-4.11, 5.56, 40.66], [0.9, 7.71, 40.66], [0.91, 3.42, 40.66], [-1.15, 5.56, 40.66], [2.95, 5.56, 40.66], [-1.61, 2.93, 40.21], [-2.86, 6.88, 39.42], [-0.35, 9.5, 39.42], [2.16, 6.88, 39.42], [-0.35, 4.25, 39.42], [0.9, 5.56, 38.63], [-1.6, 8.19, 38.17], [3.41, 6.04, 38.17], [-1.61, 5.08, 38.17], [0.44, 2.93, 38.17], [1.36, 8.19, 38.17], [-4.11, 5.56, 37.71], [2.17, 4.28, 36.9], [-0.36, 6.85, 36.9], [-2.89, 4.21, 36.97], [-0.46, 1.52, 36.89], [-1.61, 2.96, 36.24], [0.86, 5.52, 35.69], [0.84, 2.51, 35.53], [0.92, 8.58, 35.72], [3.88, 5.53, 35.76], [-2.03, 5.54, 35.49], [-1.64, 8.13, 35.29], [1.94, 6.88, 34.22], [-0.55, 4.09, 34.52], [-2.98, 6.9, 34.49], [-0.28, 9.25, 34.39], [-4.09, 5.53, 33.83], [-1.38, 2.57, 33.21], [3.32, 4.95, 33.33], [0.32, 8.09, 33.26], [1.77, 2.53, 32.72], [0.74, 5.22, 33.0], [-0.24, 1.08, 32.12], [2.03, 4.33, 32.17], [3.14, 5.28, 30.93]], "relaxed_positions_A": [[-1.75, 5.45, 7.67], [1.74, 2.43, 7.67], [0.0, 3.94, 8.64], [-2.51, 6.57, 8.62], [-1.23, 7.46, 9.54], [-3.78, 5.67, 9.54], [1.2, 3.08, 10.39], [3.82, 4.8, 10.38], [2.51, 3.94, 11.22], [-0.0, 1.32, 11.33], [1.79, 5.05, 12.26], [-1.79, 8.1, 12.26], [0.74, 2.41, 13.61], [-0.74, 5.47, 13.61], [2.51, 3.94, 14.51], [0.0, 1.31, 14.66], [-3.74, 5.69, 15.52], [-1.28, 7.45, 15.52], [3.74, 4.82, 16.33], [1.28, 3.07, 16.33], [0.0, 3.94, 17.18], [-2.51, 6.57, 17.33], [-0.74, 8.1, 18.23], [0.74, 5.04, 18.23], [-1.77, 5.47, 19.58], [1.77, 2.41, 19.58], [0.0, 3.94, 20.47], [-2.51, 6.57, 20.62], [-1.23, 7.45, 21.48], [-3.79, 5.69, 21.48], [1.23, 3.07, 22.29], [3.79, 4.82, 22.29], [2.51, 3.94, 23.14], [0.0, 1.31, 23.3], [1.77, 5.04, 24.19], [-1.77, 8.1, 24.19], [0.72, 2.45, 25.54], [-0.74, 5.48, 25.51], [2.5, 3.95, 26.44], [-0.0, 1.37, 26.6], [-3.7, 5.77, 27.44], [-1.36, 7.35, 27.4], [3.7, 4.84, 28.28], [1.22, 3.03, 28.23], [-0.07, 3.7, 29.22], [-2.47, 6.52, 29.16], [-0.67, 8.01, 30.12], [0.74, 4.6, 30.34], [3.27, 5.45, 7.67], [1.74, 7.69, 7.67], [0.0, 9.2, 8.64], [2.51, 6.57, 8.62], [-1.23, 2.21, 9.54], [1.23, 5.67, 9.54], [1.2, 8.34, 10.39], [-1.2, 4.8, 10.38], [-2.51, 3.94, 11.22], [-0.0, 6.57, 11.33], [-3.22, 5.05, 12.26], [-1.79, 2.84, 12.26], [0.74, 7.67, 13.61], [4.28, 5.47, 13.61], [-2.51, 3.94, 14.51], [0.0, 6.57, 14.66], [1.28, 5.69, 15.52], [-1.28, 2.19, 15.52], [-1.28, 4.82, 16.33], [1.28, 8.32, 16.33], [0.0, 9.2, 17.18], [2.51, 6.57, 17.33], [-0.74, 2.84, 18.23], [-4.28, 5.04, 18.23], [3.24, 5.47, 19.58], [1.77, 7.67, 19.58], [0.0, 9.2, 20.47], [2.51, 6.57, 20.62], [-1.23, 2.19, 21.48], [1.23, 5.69, 21.48], [1.23, 8.32, 22.29], [-1.23, 4.82, 22.29], [-2.51, 3.94, 23.14], [0.0, 6.57, 23.3], [-3.24, 5.04, 24.19], [-1.77, 2.84, 24.19], [0.75, 7.68, 25.53], [4.31, 5.49, 25.58], [-2.61, 3.89, 26.46], [-0.02, 6.56, 26.55], [1.21, 5.64, 27.39], [-1.33, 2.2, 27.42], [-1.33, 4.71, 28.48], [1.09, 8.47, 28.18], [-0.02, 9.26, 29.25], [2.46, 6.42, 29.27], [-0.7, 2.39, 30.12], [-4.17, 5.11, 30.24], [-1.13, 5.85, 52.8], [-2.25, 4.36, 51.56], [-0.33, 6.84, 51.55], [-1.17, 8.31, 50.96], [-3.81, 5.44, 50.67], [1.49, 7.26, 51.1], [1.04, 3.78, 50.57], [-1.07, 5.76, 50.27], [-1.52, 3.11, 49.93], [-2.93, 7.31, 49.74], [-0.2, 9.69, 49.31], [2.23, 7.12, 49.34], [-0.04, 4.3, 49.26], [1.08, 5.66, 48.45], [-1.57, 8.25, 48.17], [3.6, 6.13, 48.44], [-1.43, 4.97, 47.93], [0.61, 2.93, 48.11], [1.3, 8.28, 48.29], [-4.1, 5.55, 47.55], [2.18, 4.14, 46.8], [-0.37, 6.82, 46.97], [-2.73, 4.29, 46.85], [-0.28, 1.56, 46.89], [-1.6, 2.92, 46.09], [0.9, 5.54, 45.64], [0.9, 2.43, 45.63], [0.91, 8.66, 45.63], [3.87, 5.54, 45.64], [-2.06, 5.55, 45.64], [-1.6, 8.17, 45.18], [2.16, 6.86, 44.39], [-0.35, 4.23, 44.39], [-2.86, 6.86, 44.39], [-0.35, 9.49, 44.39], [-4.11, 5.54, 43.6], [-1.6, 2.92, 43.14], [-1.6, 6.03, 43.15], [3.41, 5.06, 43.14], [0.44, 8.17, 43.14], [1.36, 2.91, 43.14], [0.9, 5.54, 42.69], [-2.86, 4.23, 41.9], [-0.35, 1.6, 41.9], [2.16, 4.23, 41.9], [-0.35, 6.86, 41.9], [-1.6, 8.17, 41.11], [-4.11, 5.54, 40.65], [0.9, 7.69, 40.65], [0.91, 3.4, 40.65], [-1.15, 5.54, 40.66], [2.95, 5.55, 40.65], [-1.6, 2.92, 40.2], [-2.86, 6.86, 39.41], [-0.35, 9.49, 39.41], [2.16, 6.86, 39.41], [-0.35, 4.23, 39.41], [0.9, 5.54, 38.62], [-1.6, 8.17, 38.16], [3.41, 6.03, 38.16], [-1.6, 5.06, 38.16], [0.44, 2.92, 38.16], [1.36, 8.17, 38.16], [-4.11, 5.54, 37.71], [2.18, 4.28, 36.9], [-0.36, 6.83, 36.9], [-2.88, 4.19, 36.98], [-0.45, 1.51, 36.89], [-1.61, 2.94, 36.23], [0.87, 5.51, 35.68], [0.84, 2.49, 35.53], [0.92, 8.56, 35.71], [3.88, 5.52, 35.75], [-2.03, 5.53, 35.49], [-1.64, 8.12, 35.28], [1.95, 6.88, 34.24], [-0.53, 4.08, 34.54], [-2.97, 6.89, 34.49], [-0.26, 9.24, 34.39], [-4.09, 5.52, 33.82], [-1.37, 2.57, 33.23], [3.33, 4.95, 33.33], [0.35, 8.08, 33.25], [1.77, 2.53, 32.71], [0.75, 5.22, 33.0], [-0.24, 1.09, 32.13], [2.03, 4.33, 32.18], [3.15, 5.28, 30.93]], "largest_force_eV_per_A": 0.068}, "notes_on_the_results": {"known_limit": "Our DFT code often warns that a k-mesh, which is shifted off Γ, lacks the crystal's symmetry. For 107 bulk crystals with that warning, the HSE06 gaps were within 0.1 eV of VASP's. Its effect on the slabs is untested. Pbcn BiVO₄'s gap here, which adds spin–orbit shifts from r²SCAN in VASP to HSE06's edges at a set of k-points, is probably wider than HSE06's own. ", "warnings": ["Y₂Ti₂O₇'s bare levels, and so the dipole, are those of its partly filled plane, and may be far from a real surface's. So may the line-up, where the crystals hardly bond."]}, "run_times": ["structure search with the learned potential PET-MAD and D3 (184 atoms): 507 s on 16 vCPUs (AMD EPYC).", "r²SCAN+rVV10 potentials and edges of a bulk crystal in our DFT code, 2 runs (22 to 24 atoms): 8 to 9 s each on 16 vCPUs (AMD EPYC).", "HSE06 band edges of a bulk crystal in our DFT code, 2 runs (22 to 24 atoms): 8 to 12 s each on 60 vCPUs (AMD EPYC).", "r²SCAN+rVV10 relaxation of a slab in our DFT code, 5 runs (88 to 184 atoms): 40 to 627 s each on 16 vCPUs (AMD EPYC).", "r²SCAN+rVV10 single point of a slab in our DFT code, 5 runs (88 to 184 atoms): 58 to 362 s each on 16 vCPUs (AMD EPYC, Intel Xeon)."]}